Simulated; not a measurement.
{"formula": "In2O(AsO4)", "space_group": "P-1", "property": "band gap", "method": {"name": "HSE06, without phonons or spin–orbit coupling, but for the values that name the coupling", "program": "dft", "known_error": "In our tests on 31 oxides and halides of Zn, Cd, Ga, In, Ge, Sn or Sb, HSE06's gap was nearly always narrower than the measured one, by 0.55 eV on average."}, "notes": ["HSE06's band edges were sought on its k-mesh, at points where the ground state's bands lie at or near their edges, and where its own levels pointed to a narrower gap. So a place that symmetry doesn't fix is usually taken from those bands, and is only rough.", "Coordinates of k are in the reciprocal axes of the conventional cell."], "structure": {"cell": {"a": 5.326, "b": 6.494, "c": 6.962, "alpha": 107.34, "beta": 109.08, "gamma": 95.24}, "sites": [["In", "2i", 0.0642, 0.2852, 0.0115], ["In", "2i", 0.3373, 0.8735, 0.7398], ["As", "2i", 0.3359, 0.3201, 0.6011], ["O", "2i", 0.0846, 0.3081, 0.3714], ["O", "2i", 0.1981, 0.1679, 0.7168], ["O", "2i", 0.2557, 0.9842, 0.038], ["O", "2i", 0.3954, 0.7726, 0.4395], ["O", "2i", 0.4597, 0.5787, 0.7874]], "relaxed_in": "r²SCAN", "starting_structure": "a guess, made by putting other elements into another crystal's structure, and relaxing or resizing it with learned potentials"}, "values": {"band_gap_eV": 2.85, "gap_type": "indirect", "valence_top_at": "zone-boundary point k = (0.5, −0.5, 0)", "conduction_bottom_at": "zone-boundary point k = (0, 0.5, 0)", "least_direct_gap_eV": 3.14, "least_direct_gap_at": "near k = (0.12, −0.47, 0.19)", "band_gap_with_spin_orbit_eV": 2.86}, "ground_state": {"method": "r²SCAN", "program": "dft", "energy_above_hull_meV_per_atom": 62, "band_gap_eV": 2.28, "magnetic_order": "none"}, "notes_on_the_results": {"notes": ["The gap with spin–orbit coupling is HSE06's, plus the 0.01 eV that the coupling adds to the gap in r²SCAN on this structure."]}, "run_times": {"this_property": ["HSE06 single point with band energies (16 atoms, 48 k-points, bands at 7 k-points): 23 s on 16 vCPUs (AMD EPYC).", "r²SCAN+SOC single point with band energies (16 atoms, 48 k-points, with a search for the band edges over many further k-points): 23 s on 16 vCPUs (AMD EPYC).", "Together these used 12 vCPU-minutes.", "Of these, the runs added for a study of the band edges with spin–orbit coupling (methods run: r²SCAN+SOC) used 6.1 vCPU-minutes.", "A calculation may also rest on runs that weren't added for it."]}}